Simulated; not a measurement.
{"material": "Fddd TiGe₂(010) on Fm-3m KCl(110)", "family": "metals on semiconductors and insulators", "design": {"substrate": "KCl", "film": "TiGe2", "fit": 1}, "method": "One abrupt interface between two stoichiometric slabs in vacuum, at 0 K, with the film strained to the substrate. Indices are on the axes of each space group's standard setting. Each crystal was relaxed beforehand in r²SCAN+rVV10 in VASP. The learned potential PET-MAD ranked its faces and endings, and with D3 chose the arrangement, and but for magnetic metals and some other magnets set the film's thinning and inner displacements and each slab's far face, which DFT holds as they are. r²SCAN+rVV10 in our DFT code (PAW, 480 eV, dipole correction) relaxed up to 6 Å on each side of the interface, and the same atoms of each slab alone, for up to three pairs of endings. The values are those of the pair with the highest work of separation less the cost of its two cuts, which is the potential's less what the bare slabs gain in DFT. Band edges are those of the unstrained bulk crystals in HSE06, plus any spin–orbit shift from r²SCAN in VASP, lined up by the atoms' potentials in each slab's middle, and followed to the interface along any field there.", "check_against_measurements": {"summary": "The barriers were compared with published measurements on 249 pairs, whatever face was measured and with a pair's two barriers related by its measured gap, and were 0.45 eV off for electrons and 0.53 for holes (root mean square), with the largest misses on wide gaps. Their differences between two substrates under one metal beat predicting none, though for electrons only narrowly without the gaps of over 5 eV, but those between two metals on one substrate didn't: they were 0.44 eV off against 0.38, though 70% of those measured at 0.2 eV or more had the right sign. The works were compared with those of 62 pairs, mostly from liquid drops on ceramics or glass and then raised by 28% (the median by which the solid metals' calculated surface energies exceed their liquids' measured surface tensions), and were 0.76 J/m² too high on average, most of all on nitrides, SiC and diamond, and their differences were worse than predicting none (1.04 against 0.54 J/m²). The dipole is unchecked. Where two metals' barriers were calculated to differ by 0.65 eV or more, the measured difference was typically a third of that, so a ranking of metals is the calculation's, and may not hold in real contacts. The 25 electron barriers that were calculated at 0.6 eV or less, with 1.5 eV or more for holes, were 0.5 eV too low on average. About a fifth of the library was added after this comparison: most of its magnets, ordered alloys and semimetals, every crystal of over 24 atoms, and those with Pr, Nd or a noble gas. Eleven electron barriers with those metals, seven of them Cr's, were then 0.77 eV off, or 0.43 without Cr on BN, which was 2.2 eV too low. Three more were stopped unfinished.", "properties": {"electron barrier": {"bar": "missed, with an error in a change of substrate of 0.63 eV, against a bar of 0.40 and 1.31 for predicting no change", "least_change_taken_as_resolved": "0.65 eV"}, "hole barrier": {"bar": "missed, with an error in a change of substrate of 0.80 eV, against a bar of 0.40 and 1.71 for predicting no change", "least_change_taken_as_resolved": "0.8 eV"}}, "failed": {"a barrier's change between two metals on one substrate": "an error of 0.44 eV, against a bar of 0.40 and 0.38 for predicting no change", "work of separation": "an error in a change of 1.04 J/m², against a bar of 0.45 and 0.54 for predicting no change"}}, "known_limit": "Against measurements of liquid metals on crystals with a gap, this method's works of separation did worse than predicting no change. They are those of ideal, clean faces, and can be many times the measured ones, above all on diamond, SiC and nitrides. Our DFT code often warns that a k-mesh, which is shifted off Γ, lacks the crystal's symmetry. For 107 bulk crystals with that warning, the HSE06 gaps were within 0.1 eV of VASP's. Its effect on the slabs is untested.", "warnings": ["Nothing tests how far the two crystals would react in time, or whether this interface could be grown. Other faces, endings or oxygen contents can give very different values."], "substrate": {"formula": "KCl", "space_group": "Fm-3m", "lattice_lengths_A": [6.24, 6.24, 6.24], "face": "(110)", "cells_in_the_ending": 1, "outer_planes_before_relaxing": "KCl, KCl at 2.2 Å", "on_the_relaxed_bare_face": "each element's outermost atom lies at a depth of 0.0 Å for Cl and 0.1 Å for K", "hse06_gap_eV": 6.59, "r2scan_rvv10_gap_without_spin_orbit_coupling_eV": 5.81, "spin_orbit_coupling_included": false, "bare_ionisation_energy_eV": 7.14, "bare_electron_affinity_eV": 0.55}, "film": {"formula": "TiGe2", "space_group": "Fddd", "lattice_lengths_A": [5.016, 8.589, 8.74], "face": "(010)", "cells_in_the_ending": 1, "outer_planes_before_relaxing": "Ge, Ti at 0.7 Å, Ge at 1.4 Å, Ge at 2.1 Å", "on_the_relaxed_bare_face": "each element's outermost atom lies at a depth of 0.0 Å for Ge and 0.7 Å for Ti", "note": "The lattice lengths are the unstrained crystal's, and the bare levels the strained film's.", "bare_work_function_eV": 4.67}, "fit": "5 cells of TiGe₂(010) on 4 of KCl(110), with [001] along [1-10], in 110.1 Å² and 162 atoms; the film is strained by +1.0% and −0.5% in the plane and −0.1% along its normal", "values": {"electron_barrier_eV": 2.02, "hole_barrier_eV": 4.57, "work_of_separation_J_per_m2": 0.42, "shortest_distance_across_A": 2.68, "interface_dipole_eV": 2.09}, "standard_errors": {}, "definitions": {"electron_barrier_eV": "The substrate's conduction edge less the Fermi level.", "hole_barrier_eV": "The Fermi level less the substrate's valence edge.", "work_of_separation_J_per_m2": "The energy to part the interface into two relaxed slabs, with the film still strained.", "shortest_distance_across_A": "The shortest distance between an atom of the substrate and one of the film.", "interface_dipole_eV": "How far joining raises the film's levels against the substrate's, from where a common vacuum level puts them."}, "search": ["the learned potential PET-MAD, with D3's dispersion, relaxed 32 placings, and has a work of separation of 0.53 J/m² for this one", "KCl ends, before relaxing and in one cell of its face, in KCl, KCl at 2.2 Å", "TiGe₂ ends, before relaxing and in one cell of its face, in Ge, Ti at 0.7 Å, Ge at 1.4 Å, Ge at 2.1 Å"], "other_endings": [], "bonding": "shortest distance across 2.68 Å (Ti–Cl, the film's atom first); contacts within 1.17 times their covalent radii and 0.7 Å of both atoms' shortest: Ti–Cl 3.6 per nm² at 2.68–2.91 Å, Ti–K 1.8 per nm² at 3.34–3.54 Å, Ge–K 7.3 per nm² at 3.36–3.61 Å", "structure": {"cell_A": [[-8.825, 0.0, 0.0], [-4.413, -12.481, 0.0], [0.0, 0.0, 44.8]], "symbols": "K Cl K Cl K Cl K Cl K Cl K Cl K Cl K Cl K Cl K Cl K Cl K Cl K Cl K Cl K Cl K Cl K Cl K Cl K Cl K Cl K Cl K Cl K Cl K Cl K Cl K Cl K Cl K Cl K Cl K Cl K Cl K Cl K Cl K Cl K Cl K Cl Ge Ti Ge Ge Ti Ge Ge Ti Ge Ge Ti Ge Ge Ti Ge Ge Ti Ge Ge Ti Ge Ge Ti Ge Ge Ti Ge Ge Ti Ge Ge Ti Ge Ge Ti Ge Ge Ti Ge Ge Ti Ge Ge Ti Ge Ge Ti Ge Ge Ti Ge Ge Ti Ge Ge Ti Ge Ge Ti Ge Ge Ti Ge Ge Ti Ge Ge Ti Ge Ge Ti Ge Ge Ti Ge Ge Ti Ge Ge Ti Ge Ge Ti Ge Ge Ti Ge Ge Ti Ge", "substrate_atoms": 72, "positions_from_the_learned_potential_A": [[-8.83, -6.24, 6.7], [-8.82, -3.12, 6.64], [-6.61, -3.12, 8.77], [-6.62, -6.24, 8.78], [-8.83, -6.24, 11.01], [-8.83, -3.12, 11.01], [-6.62, -3.12, 13.22], [-6.62, -6.24, 13.22], [-8.83, -6.24, 15.43], [-8.83, -3.12, 15.43], [-6.62, -3.12, 17.63], [-6.62, -6.24, 17.63], [-8.84, -6.26, 19.75], [-8.79, -3.12, 19.89], [-6.64, -3.16, 22.12], [-6.63, -6.24, 21.91], [-8.83, -6.57, 23.93], [-8.98, -3.6, 24.53], [-4.42, -6.24, 6.7], [-4.4, -3.12, 6.64], [-2.2, -3.12, 8.77], [-2.21, -6.24, 8.78], [-4.41, -6.24, 11.01], [-4.41, -3.12, 11.01], [-2.21, -3.12, 13.22], [-2.21, -6.24, 13.22], [-4.41, -6.24, 15.43], [-4.41, -3.12, 15.43], [-2.21, -3.12, 17.63], [-2.21, -6.24, 17.63], [-4.42, -6.24, 19.74], [-4.42, -3.12, 19.92], [-2.13, -3.14, 22.04], [-2.23, -6.24, 21.9], [-4.46, -5.78, 23.94], [-4.22, -2.82, 24.26], [-4.42, -0.0, 6.7], [-8.82, -9.36, 6.64], [-6.61, -9.36, 8.77], [-6.62, -12.48, 8.78], [-8.83, -12.48, 11.01], [-8.83, -9.36, 11.01], [-6.62, -9.36, 13.22], [-2.21, 0.0, 13.22], [-4.41, 0.0, 15.43], [-8.83, -9.36, 15.43], [-6.62, -9.36, 17.63], [-6.62, -12.48, 17.63], [-8.8, -12.47, 19.8], [-8.83, -9.37, 19.98], [-6.54, -9.35, 22.23], [-6.52, -12.46, 21.99], [-8.82, -12.42, 24.0], [-9.01, -9.54, 24.26], [-0.0, -0.0, 6.7], [-4.4, -9.36, 6.64], [-11.03, -9.36, 8.77], [-11.03, -12.48, 8.78], [-4.41, -12.48, 11.01], [-4.41, -9.36, 11.01], [-11.03, -9.36, 13.22], [-6.62, 0.0, 13.22], [0.0, 0.0, 15.43], [-4.41, -9.36, 15.43], [-11.03, -9.36, 17.63], [-11.03, -12.48, 17.63], [-13.23, -12.47, 19.74], [-4.45, -9.36, 19.89], [-11.18, -9.35, 22.13], [-6.65, -0.04, 21.94], [-8.74, -0.47, 24.03], [-4.31, -8.69, 24.65], [-4.43, -7.4, 38.16], [-11.06, -11.13, 37.45], [-4.44, -9.88, 36.93], [-11.06, -8.63, 36.35], [-4.45, -7.38, 35.39], [-11.06, -11.13, 34.71], [-4.44, -9.88, 34.1], [-11.06, -8.63, 33.36], [-4.44, -7.38, 32.62], [-11.06, -11.13, 31.91], [-4.45, -9.88, 31.19], [-11.07, -8.64, 30.44], [-4.43, -7.38, 29.8], [-11.09, -11.12, 29.12], [-4.38, -4.88, 28.12], [-11.08, -8.67, 27.61], [-4.46, -7.44, 26.98], [-11.12, -11.29, 26.42], [-8.84, -4.9, 38.16], [-6.64, -8.63, 37.45], [-8.85, -7.39, 36.93], [-6.65, -6.14, 36.35], [-8.86, -4.89, 35.39], [-6.65, -8.64, 34.71], [-8.86, -7.38, 34.1], [-6.65, -6.14, 33.36], [-8.86, -4.89, 32.62], [-6.65, -8.63, 31.91], [-8.86, -7.39, 31.16], [-6.65, -6.13, 30.53], [-8.87, -4.88, 29.79], [-6.65, -8.63, 29.15], [-8.83, -2.41, 28.27], [-6.64, -6.13, 27.92], [-8.83, -4.85, 26.98], [-6.95, -8.21, 26.46], [-4.43, -2.41, 38.16], [-2.23, -6.14, 37.45], [-4.44, -4.89, 36.93], [-2.24, -3.64, 36.35], [-4.45, -2.39, 35.39], [-2.24, -6.14, 34.71], [-4.44, -4.89, 34.1], [-2.24, -3.64, 33.36], [-4.44, -2.39, 32.62], [-2.24, -6.13, 31.91], [-4.44, -4.88, 31.16], [-2.24, -3.63, 30.44], [-4.43, -2.39, 29.73], [-2.23, -6.13, 29.14], [-8.86, -12.38, 28.06], [-2.2, -3.6, 27.6], [-4.38, -2.42, 26.86], [-2.23, -6.14, 26.47], [-4.43, -12.39, 38.16], [-6.64, -3.64, 37.45], [-8.85, -2.4, 36.93], [-6.65, -1.15, 36.35], [-4.45, -12.38, 35.39], [-6.65, -3.64, 34.71], [-8.86, -2.39, 34.1], [-6.65, -1.14, 33.36], [-4.44, -12.38, 32.62], [-6.65, -3.64, 31.91], [-8.85, -2.39, 31.19], [-6.64, -1.15, 30.41], [-4.44, -12.38, 29.92], [-6.66, -3.64, 29.14], [-4.46, -9.85, 28.27], [-6.63, -1.26, 27.5], [-4.45, -12.37, 27.31], [-6.38, -4.02, 26.46], [-8.84, -9.89, 38.16], [-2.23, -1.15, 37.45], [-8.85, -12.38, 36.93], [-6.65, -11.13, 36.35], [-8.86, -9.88, 35.39], [-2.24, -1.15, 34.71], [-8.86, -12.38, 34.1], [-6.65, -11.13, 33.36], [-8.86, -9.88, 32.62], [-2.24, -1.14, 31.91], [-8.86, -12.38, 31.14], [-6.66, -11.12, 30.41], [-8.88, -9.89, 29.74], [-2.22, -1.14, 29.13], [-8.9, -7.39, 28.15], [-6.68, -11.0, 27.56], [-8.93, -9.87, 26.85], [-2.23, -0.94, 26.46]], "relaxed_positions_A": [[-8.83, -6.24, 6.7], [-8.82, -3.12, 6.64], [-6.61, -3.12, 8.77], [-6.62, -6.24, 8.78], [-8.83, -6.24, 11.01], [-8.83, -3.12, 11.01], [-6.62, -3.12, 13.22], [-6.62, -6.24, 13.22], [-8.83, -6.24, 15.43], [-8.83, -3.12, 15.43], [-6.62, -3.12, 17.63], [-6.62, -6.24, 17.63], [-8.84, -6.26, 19.78], [-8.8, -3.11, 19.86], [-6.63, -3.16, 22.13], [-6.62, -6.24, 21.89], [-8.81, -6.58, 23.95], [-8.91, -3.62, 24.42], [-4.42, -6.24, 6.7], [-4.4, -3.12, 6.64], [-2.2, -3.12, 8.77], [-2.21, -6.24, 8.78], [-4.41, -6.24, 11.01], [-4.41, -3.12, 11.01], [-2.21, -3.12, 13.22], [-2.21, -6.24, 13.22], [-4.41, -6.24, 15.43], [-4.41, -3.12, 15.43], [-2.21, -3.12, 17.63], [-2.21, -6.24, 17.63], [-4.42, -6.25, 19.76], [-4.41, -3.13, 19.89], [-2.13, -3.14, 22.07], [-2.24, -6.24, 21.9], [-4.47, -5.74, 23.95], [-4.26, -2.79, 24.2], [-4.42, -0.0, 6.7], [-8.82, -9.36, 6.64], [-6.61, -9.36, 8.77], [-6.62, -12.48, 8.78], [-8.83, -12.48, 11.01], [-8.83, -9.36, 11.01], [-6.62, -9.36, 13.22], [-2.21, 0.0, 13.22], [-4.41, 0.0, 15.43], [-8.83, -9.36, 15.43], [-6.62, -9.36, 17.63], [-6.62, -12.48, 17.63], [-8.79, -12.47, 19.83], [-8.84, -9.36, 19.95], [-6.54, -9.35, 22.27], [-6.51, -12.46, 21.98], [-8.79, -12.4, 24.06], [-9.01, -9.53, 24.22], [-0.0, -0.0, 6.7], [-4.4, -9.36, 6.64], [-11.03, -9.36, 8.77], [-11.03, -12.48, 8.78], [-4.41, -12.48, 11.01], [-4.41, -9.36, 11.01], [-11.03, -9.36, 13.22], [-6.62, 0.0, 13.22], [0.0, 0.0, 15.43], [-4.41, -9.36, 15.43], [-11.03, -9.36, 17.63], [-11.03, -12.48, 17.63], [-13.23, -12.47, 19.77], [-4.45, -9.37, 19.87], [-11.22, -9.36, 22.18], [-6.62, -0.03, 21.93], [-8.71, -0.51, 24.02], [-4.4, -8.63, 24.62], [-4.43, -7.4, 38.22], [-11.06, -11.14, 37.51], [-4.44, -9.89, 37.0], [-11.06, -8.64, 36.41], [-4.45, -7.39, 35.46], [-11.07, -11.14, 34.78], [-4.45, -9.89, 34.16], [-11.06, -8.64, 33.42], [-4.45, -7.39, 32.68], [-11.06, -11.13, 31.98], [-4.45, -9.88, 31.18], [-11.06, -8.64, 30.49], [-4.43, -7.38, 29.83], [-11.09, -11.15, 29.14], [-4.4, -4.86, 28.15], [-11.1, -8.67, 27.55], [-4.45, -7.44, 27.02], [-11.18, -11.23, 26.39], [-8.84, -4.91, 38.22], [-6.65, -8.64, 37.51], [-8.85, -7.39, 37.0], [-6.65, -6.14, 36.41], [-8.86, -4.89, 35.46], [-6.65, -8.64, 34.78], [-8.86, -7.39, 34.16], [-6.65, -6.14, 33.42], [-8.86, -4.89, 32.68], [-6.65, -8.64, 31.98], [-8.85, -7.39, 31.14], [-6.65, -6.14, 30.53], [-8.88, -4.89, 29.84], [-6.64, -8.64, 29.17], [-8.84, -2.4, 28.32], [-6.64, -6.13, 27.84], [-8.85, -4.85, 27.05], [-6.97, -8.28, 26.45], [-4.43, -2.41, 38.22], [-2.23, -6.14, 37.51], [-4.44, -4.9, 37.0], [-2.24, -3.65, 36.41], [-4.45, -2.4, 35.46], [-2.24, -6.14, 34.78], [-4.45, -4.89, 34.16], [-2.24, -3.65, 33.42], [-4.45, -2.4, 32.68], [-2.24, -6.14, 31.98], [-4.45, -4.89, 31.14], [-2.25, -3.64, 30.48], [-4.44, -2.39, 29.75], [-2.23, -6.14, 29.14], [-8.86, -12.38, 28.09], [-2.2, -3.61, 27.54], [-4.37, -2.4, 26.9], [-2.24, -6.14, 26.43], [-4.43, -12.4, 38.22], [-6.65, -3.65, 37.51], [-8.85, -2.4, 37.0], [-6.65, -1.15, 36.41], [-4.45, -12.38, 35.46], [-6.65, -3.65, 34.78], [-8.86, -2.4, 34.16], [-6.65, -1.15, 33.42], [-4.45, -12.38, 32.68], [-6.65, -3.64, 31.98], [-8.86, -2.4, 31.18], [-6.64, -1.16, 30.49], [-4.45, -12.38, 29.93], [-6.66, -3.64, 29.17], [-4.47, -9.88, 28.33], [-6.64, -1.25, 27.41], [-4.46, -12.37, 27.3], [-6.39, -3.97, 26.44], [-8.84, -9.9, 38.22], [-2.23, -1.15, 37.51], [-8.85, -12.39, 37.0], [-6.65, -11.14, 36.41], [-8.86, -9.88, 35.46], [-2.24, -1.15, 34.78], [-8.86, -12.38, 34.16], [-6.65, -11.13, 33.42], [-8.86, -9.89, 32.68], [-2.24, -1.15, 31.98], [-8.86, -12.38, 31.13], [-6.66, -11.12, 30.49], [-8.87, -9.9, 29.76], [-2.23, -1.14, 29.16], [-8.91, -7.43, 28.18], [-6.67, -11.01, 27.41], [-8.96, -9.89, 26.89], [-2.16, -1.05, 26.44]], "largest_force_eV_per_A": 0.041}, "run_times": ["structure search with the learned potential PET-MAD and D3 (162 atoms): 247 s on 16 vCPUs (AMD EPYC).", "r²SCAN+rVV10 potentials and edges of a bulk crystal in our DFT code (2 atoms): 8 s on 16 vCPUs (AMD EPYC).", "HSE06 band edges of a bulk crystal in our DFT code (2 atoms): 7 s on 16 vCPUs (AMD EPYC).", "r²SCAN+rVV10 relaxation of a slab in our DFT code, 3 runs (72 to 162 atoms): 127 to 960 s each on 16 vCPUs (Intel Xeon).", "r²SCAN+rVV10 single point of a slab in our DFT code (162 atoms): 210 s on 60 vCPUs (Intel Xeon).", "r²SCAN+rVV10 single point of a slab in our DFT code, 2 runs (72 to 90 atoms): 155 to 214 s each on 16 vCPUs (Intel Xeon)."]}